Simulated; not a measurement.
{"material": "I4/mmm VNi₃(001) on I4/mmm Ba₄Sb₂O(001)", "family": "metals on semiconductors and insulators", "design": {"substrate": "Ba4Sb2O", "film": "VNi3", "fit": 1}, "method": "One abrupt interface between two stoichiometric slabs in vacuum, at 0 K, with the film strained to the substrate. Indices are on the axes of each space group's standard setting. Each crystal was relaxed beforehand in r²SCAN+rVV10 in VASP. The learned potential PET-MAD ranked its faces and endings, and with D3 chose the arrangement, and but for magnetic metals and some other magnets set the film's thinning and inner displacements and each slab's far face, which DFT holds as they are. r²SCAN+rVV10 in our DFT code (PAW, 480 eV, dipole correction) relaxed up to 6 Å on each side of the interface, and the same atoms of each slab alone, for up to three pairs of endings. The values are those of the pair with the highest work of separation less the cost of its two cuts, which is the potential's less what the bare slabs gain in DFT. Band edges are those of the unstrained bulk crystals in HSE06, plus any spin–orbit shift from r²SCAN in VASP, lined up by the atoms' potentials in each slab's middle, and followed to the interface along any field there.", "check_against_measurements": {"summary": "The barriers were compared with published measurements on 249 pairs, whatever face was measured and with a pair's two barriers related by its measured gap, and were 0.45 eV off for electrons and 0.53 for holes (root mean square), with the largest misses on wide gaps. Their differences between two substrates under one metal beat predicting none, though for electrons only narrowly without the gaps of over 5 eV, but those between two metals on one substrate didn't: they were 0.44 eV off against 0.38, though 70% of those measured at 0.2 eV or more had the right sign. The works were compared with those of 62 pairs, mostly from liquid drops on ceramics or glass and then raised by 28% (the median by which the solid metals' calculated surface energies exceed their liquids' measured surface tensions), and were 0.76 J/m² too high on average, most of all on nitrides, SiC and diamond, and their differences were worse than predicting none (1.04 against 0.54 J/m²). The dipole is unchecked. Where two metals' barriers were calculated to differ by 0.65 eV or more, the measured difference was typically a third of that, so a ranking of metals is the calculation's, and may not hold in real contacts. The 25 electron barriers that were calculated at 0.6 eV or less, with 1.5 eV or more for holes, were 0.5 eV too low on average. About a fifth of the library was added after this comparison: most of its magnets, ordered alloys and semimetals, every crystal of over 24 atoms, and those with Pr, Nd or a noble gas. Eleven electron barriers with those metals, seven of them Cr's, were then 0.77 eV off, or 0.43 without Cr on BN, which was 2.2 eV too low. Three more were stopped unfinished.", "properties": {"electron barrier": {"bar": "missed, with an error in a change of substrate of 0.63 eV, against a bar of 0.40 and 1.31 for predicting no change", "least_change_taken_as_resolved": "0.65 eV"}, "hole barrier": {"bar": "missed, with an error in a change of substrate of 0.80 eV, against a bar of 0.40 and 1.71 for predicting no change", "least_change_taken_as_resolved": "0.8 eV"}}, "failed": {"a barrier's change between two metals on one substrate": "an error of 0.44 eV, against a bar of 0.40 and 0.38 for predicting no change", "work of separation": "an error in a change of 1.04 J/m², against a bar of 0.45 and 0.54 for predicting no change"}}, "known_limit": "Against measurements of liquid metals on crystals with a gap, this method's works of separation did worse than predicting no change. They are those of ideal, clean faces, and can be many times the measured ones, above all on diamond, SiC and nitrides. Our DFT code often warns that a k-mesh, which is shifted off Γ, lacks the crystal's symmetry. For 107 bulk crystals with that warning, the HSE06 gaps were within 0.1 eV of VASP's. Its effect on the slabs is untested.", "warnings": ["Nothing tests how far the two crystals would react in time, or whether this interface could be grown. Other faces, endings or oxygen contents can give very different values."], "caution": "Some of these results are doubtful; see the notes after them.", "substrate": {"formula": "Ba4Sb2O", "space_group": "I4/mmm", "lattice_lengths_A": [5.251, 5.251, 18.231], "face": "(001)", "cells_in_the_ending": 1, "outer_planes_before_relaxing": "Ba, Sb at 0.6 Å", "on_the_relaxed_bare_face": "each element's outermost atom lies at a depth of 0.0 Å for Ba, 0.5 Å for Sb and 2.6 Å for O", "hse06_gap_eV": 0.96, "r2scan_rvv10_gap_without_spin_orbit_coupling_eV": 0.91, "spin_orbit_coupling_included": true, "bare_ionisation_energy_eV": 3.52, "bare_electron_affinity_eV": 2.56}, "film": {"formula": "VNi3", "space_group": "I4/mmm", "lattice_lengths_A": [3.484, 3.484, 7.109], "face": "(001)", "cells_in_the_ending": 1, "outer_planes_before_relaxing": "Ni₂, VNi at 1.8 Å", "on_the_relaxed_bare_face": "each element's outermost atom lies at a depth of 0.0 Å for Ni and 1.8 Å for V", "note": "The lattice lengths are the unstrained crystal's, and the bare levels the strained film's.", "bare_work_function_eV": 4.72}, "fit": "5 cells of VNi₃(001) on 2 of Ba₄Sb₂O(001), with [2-10] along [1-10], in 55.2 Å² and 122 atoms; the film is strained by −4.7% and −4.7% in the plane and +4.2% along its normal", "values": {"electron_barrier_eV": -0.08, "hole_barrier_eV": 1.04, "work_of_separation_J_per_m2": 1.77, "shortest_distance_across_A": 2.46, "interface_dipole_eV": 2.24}, "standard_errors": {"electron_barrier_eV": 0.2, "hole_barrier_eV": 0.2, "interface_dipole_eV": 0.2}, "definitions": {"electron_barrier_eV": "The substrate's conduction edge less the Fermi level.", "hole_barrier_eV": "The Fermi level less the substrate's valence edge.", "work_of_separation_J_per_m2": "The energy to part the interface into two relaxed slabs, with the film still strained.", "shortest_distance_across_A": "The shortest distance between an atom of the substrate and one of the film.", "interface_dipole_eV": "How far joining raises the film's levels against the substrate's, from where a common vacuum level puts them.", "standard_errors": "Rough allowances for tied endings, a field in a slab, charge in r²SCAN's bands or a semimetal's gap on the k-mesh. They aren't statistical, and leave out the method's own error."}, "search": ["the learned potential PET-MAD, with D3's dispersion, relaxed 32 placings of 2 pairs of endings, and has a work of separation of 1.66 J/m² for this one", "Ba₄Sb₂O ends, before relaxing and in one cell of its face, in Ba, Sb at 0.6 Å", "VNi₃ ends, before relaxing and in one cell of its face, in Ni₂, VNi at 1.8 Å"], "other_endings": ["in the same DFT with VNi₃ ending in VNi, Ni₂ at 1.8 Å, which ranks 0.64 J/m² behind: electron barrier −0.08 eV, hole barrier 1.04 eV, dipole +2.24 eV and work of separation 1.12 J/m², with a bare work function of 4.71 eV for VNi₃ and Ni–Sb nearest across (its joined cell's furthest atom, of Ba, moved 0.50 Å; less sure, for charge in r²SCAN's own bands and a negative barrier)"], "bonding": "shortest distance across 2.46 Å (Ni–Ba, the film's atom first); contacts within 1.17 times their covalent radii and 0.7 Å of both atoms' shortest: Ni–Ba 3.6 per nm² at 2.46 Å, Ni–Sb 14.5 per nm² at 2.68–2.81 Å", "structure": {"cell_A": [[5.251, 5.251, 0.0], [-5.251, 5.251, 0.0], [0.0, 0.0, 53.76]], "symbols": "Ba Sb Ba Ba O Sb Ba Ba Sb Ba Ba O Sb Ba Ba Sb Ba Ba O Sb Ba Ba Sb Ba Ba O Sb Ba Ba Sb Ba Ba O Sb Ba Ba Sb Ba Ba O Sb Ba V Ni Ni Ni V Ni Ni Ni V Ni Ni Ni V Ni Ni Ni V Ni Ni Ni V Ni Ni Ni V Ni Ni Ni V Ni Ni Ni V Ni Ni Ni V Ni Ni Ni V Ni Ni Ni V Ni Ni Ni V Ni Ni Ni V Ni Ni Ni V Ni Ni Ni V Ni Ni Ni V Ni Ni Ni V Ni Ni Ni V Ni Ni Ni V Ni Ni Ni", "substrate_atoms": 42, "positions_from_the_learned_potential_A": [[-0.0, 0.0, 7.26], [-2.62, 7.88, 7.83], [-2.63, 5.25, 10.25], [0.0, 2.63, 10.25], [-5.25, 5.25, 9.9], [2.63, 2.63, 12.88], [0.0, 0.0, 13.48], [2.63, 2.63, 16.38], [-0.0, 10.5, 16.98], [0.0, 2.63, 19.49], [-2.63, 5.25, 19.49], [2.63, 2.63, 19.49], [0.0, 0.0, 22.0], [2.63, 2.63, 22.6], [-0.0, 10.5, 25.5], [2.63, 2.63, 26.1], [-2.63, 5.26, 28.52], [-0.01, 2.63, 28.53], [-0.0, 10.5, 28.36], [-2.62, 7.88, 31.4], [-0.0, 10.49, 31.29], [-0.0, 5.25, 7.26], [-2.62, 2.63, 7.83], [2.62, 5.25, 10.25], [0.0, 7.88, 10.25], [0.01, 5.25, 9.9], [-2.63, 2.63, 12.88], [0.0, 5.25, 13.48], [2.63, 7.88, 16.38], [-0.0, 5.25, 16.98], [0.0, 7.88, 19.49], [2.63, 5.25, 19.49], [2.63, 7.88, 19.49], [0.0, 5.25, 22.0], [-2.63, 2.63, 22.6], [-0.0, 5.25, 25.5], [2.63, 7.88, 26.1], [2.63, 5.25, 28.51], [0.01, 7.88, 28.52], [0.0, 5.25, 28.37], [-2.61, 2.63, 31.28], [0.01, 5.25, 31.29], [3.69, 5.78, 46.5], [-0.51, 8.94, 46.41], [-5.24, 5.26, 44.63], [3.16, 4.21, 44.63], [-0.52, 8.93, 42.77], [3.69, 5.78, 42.78], [3.16, 4.21, 40.94], [-5.24, 5.26, 40.94], [3.69, 5.78, 39.08], [-0.52, 8.93, 39.08], [-5.24, 5.26, 37.23], [3.16, 4.21, 37.25], [-0.52, 8.91, 35.41], [3.66, 5.79, 35.39], [3.16, 4.21, 33.57], [-5.24, 5.26, 33.79], [-3.67, 4.73, 46.5], [-2.61, 2.63, 46.41], [-2.09, 4.21, 44.63], [1.06, 8.41, 44.63], [-2.62, 2.63, 42.77], [-3.67, 4.73, 42.78], [1.06, 8.41, 40.94], [-2.09, 4.21, 40.94], [-3.67, 4.73, 39.08], [-2.62, 2.63, 39.08], [-2.09, 4.2, 37.24], [1.06, 8.41, 37.24], [-2.62, 2.63, 35.37], [-3.64, 4.73, 35.39], [1.07, 8.41, 33.57], [-2.09, 4.2, 33.56], [-2.62, 7.89, 46.5], [-1.56, 5.78, 46.41], [-1.04, 7.36, 44.63], [-3.14, 6.31, 44.63], [-1.57, 5.78, 42.77], [-2.62, 7.88, 42.78], [-3.14, 6.31, 40.94], [-1.04, 7.36, 40.94], [-2.62, 7.88, 39.08], [-1.57, 5.78, 39.08], [-1.04, 7.36, 37.25], [-3.14, 6.31, 37.25], [-1.59, 5.79, 35.4], [-2.61, 7.88, 35.4], [-3.14, 6.3, 33.58], [-1.03, 7.36, 33.57], [0.54, 6.84, 46.5], [1.59, 4.73, 46.41], [2.11, 6.31, 44.63], [0.01, 5.26, 44.63], [1.58, 4.73, 42.77], [0.54, 6.83, 42.78], [0.01, 5.26, 40.94], [2.11, 6.31, 40.94], [0.54, 6.83, 39.08], [1.59, 4.73, 39.08], [2.11, 6.31, 37.24], [0.01, 5.26, 37.23], [1.61, 4.72, 35.4], [0.54, 6.86, 35.39], [0.01, 5.26, 33.79], [2.12, 6.31, 33.56], [-0.51, 3.68, 46.5], [0.54, 1.58, 46.41], [1.06, 3.16, 44.63], [-1.04, 2.11, 44.63], [0.53, 1.58, 42.77], [-0.51, 3.68, 42.78], [-1.04, 2.11, 40.94], [1.06, 3.16, 40.94], [-0.52, 3.68, 39.08], [0.54, 1.58, 39.08], [1.06, 3.16, 37.25], [-1.04, 2.1, 37.24], [0.54, 1.61, 35.4], [-0.52, 3.65, 35.39], [-1.04, 2.11, 33.57], [1.05, 3.16, 33.58]], "relaxed_positions_A": [[-0.0, 0.0, 7.26], [-2.62, 7.88, 7.83], [-2.63, 5.25, 10.25], [0.0, 2.63, 10.25], [-5.25, 5.25, 9.9], [2.63, 2.63, 12.88], [0.0, 0.0, 13.48], [2.63, 2.63, 16.38], [0.0, 10.5, 16.98], [0.0, 2.63, 19.49], [-2.63, 5.25, 19.49], [2.63, 2.63, 19.49], [0.0, 0.0, 22.0], [2.63, 2.63, 22.6], [0.0, 10.5, 25.5], [2.63, 2.63, 26.1], [-2.63, 5.25, 28.53], [-0.01, 2.63, 28.53], [0.0, 10.5, 28.26], [-2.62, 7.88, 31.45], [0.01, 10.51, 31.27], [-0.0, 5.25, 7.26], [-2.62, 2.63, 7.83], [2.62, 5.25, 10.25], [0.0, 7.88, 10.25], [0.01, 5.25, 9.9], [-2.63, 2.63, 12.88], [0.0, 5.25, 13.48], [2.63, 7.88, 16.38], [0.0, 5.25, 16.98], [0.0, 7.88, 19.49], [2.63, 5.25, 19.49], [2.63, 7.88, 19.49], [0.0, 5.25, 22.0], [-2.63, 2.63, 22.6], [0.0, 5.25, 25.5], [2.63, 7.88, 26.1], [2.63, 5.25, 28.53], [0.01, 7.88, 28.53], [0.0, 5.25, 28.26], [-2.62, 2.63, 31.24], [0.01, 5.25, 31.27], [3.69, 5.78, 46.53], [-0.51, 8.93, 46.44], [-5.24, 5.26, 44.66], [3.16, 4.21, 44.66], [-0.52, 8.93, 42.8], [3.69, 5.78, 42.81], [3.16, 4.21, 40.96], [-5.24, 5.26, 40.96], [3.69, 5.78, 39.11], [-0.52, 8.93, 39.11], [-5.24, 5.26, 37.24], [3.16, 4.21, 37.26], [-0.52, 8.91, 35.41], [3.65, 5.79, 35.35], [3.15, 4.21, 33.55], [-5.24, 5.26, 33.73], [-3.67, 4.73, 46.53], [-2.62, 2.63, 46.44], [-2.09, 4.21, 44.66], [1.06, 8.41, 44.66], [-2.62, 2.63, 42.8], [-3.67, 4.73, 42.81], [1.06, 8.41, 40.96], [-2.09, 4.21, 40.96], [-3.67, 4.73, 39.11], [-2.62, 2.63, 39.11], [-2.09, 4.2, 37.25], [1.06, 8.41, 37.25], [-2.62, 2.63, 35.39], [-3.64, 4.73, 35.35], [1.08, 8.4, 33.53], [-2.1, 4.19, 33.53], [-2.62, 7.88, 46.53], [-1.56, 5.78, 46.44], [-1.04, 7.36, 44.66], [-3.14, 6.31, 44.66], [-1.57, 5.78, 42.8], [-2.62, 7.88, 42.81], [-3.14, 6.31, 40.96], [-1.04, 7.36, 40.96], [-2.62, 7.88, 39.11], [-1.57, 5.78, 39.11], [-1.04, 7.36, 37.26], [-3.14, 6.31, 37.26], [-1.58, 5.78, 35.41], [-2.62, 7.88, 35.36], [-3.14, 6.3, 33.55], [-1.04, 7.36, 33.55], [0.53, 6.83, 46.53], [1.59, 4.73, 46.44], [2.11, 6.31, 44.66], [0.01, 5.26, 44.66], [1.58, 4.73, 42.8], [0.54, 6.83, 42.81], [0.01, 5.26, 40.96], [2.11, 6.31, 40.96], [0.53, 6.83, 39.11], [1.58, 4.73, 39.11], [2.11, 6.31, 37.25], [0.01, 5.26, 37.24], [1.6, 4.73, 35.41], [0.54, 6.86, 35.35], [0.01, 5.26, 33.73], [2.12, 6.32, 33.53], [-0.52, 3.68, 46.53], [0.54, 1.58, 46.44], [1.06, 3.16, 44.66], [-1.04, 2.11, 44.66], [0.53, 1.58, 42.8], [-0.52, 3.68, 42.81], [-1.04, 2.11, 40.96], [1.06, 3.16, 40.96], [-0.52, 3.68, 39.11], [0.53, 1.58, 39.11], [1.06, 3.16, 37.26], [-1.04, 2.1, 37.25], [0.54, 1.6, 35.41], [-0.52, 3.65, 35.35], [-1.06, 2.11, 33.53], [1.06, 3.15, 33.55]], "largest_force_eV_per_A": 0.011}, "notes_on_the_results": {"warnings": ["The Fermi level has reached r²SCAN's own conduction band, whose carriers hold it back, so the barriers are less sure. The edges are read just behind the relaxed atoms.", "A negative barrier's size isn't reliable, since the edges were corrected after the charge had settled, and the k-mesh misses the band's extremum. It means that there is little or no barrier, and that the other is about the gap."]}, "run_times": ["structure search with the learned potential PET-MAD and D3 (122 atoms): 169 s on 16 vCPUs (AMD EPYC).", "r²SCAN+rVV10 potentials and edges of a bulk crystal in our DFT code (7 atoms): 7 s on 16 vCPUs (AMD EPYC).", "HSE06 band edges of a bulk crystal in our DFT code (7 atoms): 7 s on 16 vCPUs (AMD EPYC).", "r²SCAN+rVV10 relaxation of a slab in our DFT code, 5 runs (42 to 122 atoms): 36 to 404 s each on 16 vCPUs (Intel Xeon).", "r²SCAN+rVV10 single point of a slab in our DFT code, 5 runs (42 to 122 atoms): 28 to 520 s each on 16 vCPUs (AMD EPYC, Intel Xeon)."]}